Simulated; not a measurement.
{"property": "ideal tensile strength", "host": "Hf", "host_structure": "hcp", "load": "tension along [1 0 -1 0]", "series": ["Ideal strengths of hcp Hf", "The ideal strength of hcp crystals in tension along [1 0 -1 0]"], "definition": "The crystal is stretched along [1 0 -1 0], which is z, with its atoms and the other five stresses relaxed. The x axis is along [-1 2 -1 0]. The ideal strength is the first peak of the true stress against the engineering strain, along a path that keeps the cell's periodicity and the symmetry that the load leaves. It is an upper bound for a crystal with no defects, and real ones usually fail far below it.", "method": "r²SCAN, PBEsol and RPBE each relaxed the crystal and followed its own path, in VASP 6.6.1 (a patched build), in a cell of 2 atoms with 9,216 k-points and Methfessel–Paxton smearing of 0.16 eV. All values are from plane waves to 600 eV and the PAW dataset Hf_sv_GW. Stresses were corrected for the basis's Pulay stress. An optimiser of ours relaxed whatever the load's symmetry leaves free, until what was left should change the stress by about 1% or 0.02 GPa, though a point, even the peak, can be some 6% high where the crystal is about to give way. The highest point was then nudged, within that symmetry, and relaxed again more tightly. A fall of under 2% or 0.12 GPa isn't counted as a peak. The peak is the highest calculated point, so its strain can be off by half a step, and its stress can be about 2% low. The runs had no spin, and at the highest stress a start from parallel moments found no lower state. r²SCAN's path was tested near its highest stress, and further back if it was unstable there. The test took the phonons by finite displacements (Phonopy), at the 16 wavevectors of a supercell of 32 atoms with 125 k-points, and long waves in every direction from the elastic constants under that stress. It misses instabilities at other wavevectors, and any that has healed by that strain. Wavevectors are in the conventional cell's reciprocal vectors. There is no spin–orbit coupling, zero-point motion or temperature.", "known_errors": "On the cases calculated so far, the main method missed its check against published measurements, most of them taken from abstracts or at second hand: the limit in tension should be at least the strength of the best whiskers, nanowires and sheets, and was 2.4 times that at the median of 31 axes. But it was over 10% below in 5, mostly fcc metals along [1 1 0], whose measurements are themselves doubtful. Over all, the order was right in 84% of the pairs whose measurements differ by over 30%. In a sample of cases, a finer k-mesh with less smearing moved most peaks by under 1%, but several metals' by up to 7%. Where a curve pauses, the mesh can also decide whether that pause counts as the first peak, and so change the value severalfold. Single points in a second code, our DFT code, on the same structures gave most peak stresses within 2%, and all over 1 GPa within 6%. A metal's first slope is less certain than its peak. ", "peak_stress_GPa": {"r2SCAN": 13.9, "PBEsol": 12.8, "RPBE": 11.9}, "agreement": "The methods span 2 GPa, or 16% of their mean size.", "strain_at_the_peak_percent": {"r2SCAN": 22.5, "PBEsol": 22.5, "RPBE": 22.5}, "how_the_path_ends": {"r2SCAN, PBEsol and RPBE": "The stress passes through a smooth peak."}, "earlier_instability": "In r²SCAN the path becomes unstable at about 6.3% strain and 8.23 GPa, which is 59% of its highest stress, by a soft phonon at q = (0.625, -0.25, 0.5). Beyond that the crystal would leave this path. It may fail there, or turn into a less symmetric form that carries more, which wasn't followed.", "peak_stress_over_modulus_under_this_load_r2SCAN": 0.086, "unstrained_crystal": {"space_group": "P6_3/mmc (194)", "conventional_cell_to_which_the_indices_refer": {"r2SCAN": {"a_ang": 3.194, "c_ang": 5.037, "gamma": 120.0}, "PBEsol": {"a_ang": 3.159, "c_ang": 4.995, "gamma": 120.0}, "RPBE": {"a_ang": 3.231, "c_ang": 5.106, "gamma": 120.0}}, "modulus_under_this_load_from_the_elastic_constants_r2SCAN_GPa": 161, "the_same_from_a_parabola_through_the_path's_first_three_points_r2SCAN_GPa": 160, "structure_r2SCAN": {"cell_ang": [[-1.597, 0.0, 2.766], [3.194, 0.0, 0.0], [0.0, 5.037, 0.0]], "atoms_ang": ["Hf 1.597 1.259 0.922", "Hf 0.000 3.778 1.844"]}}, "path_r2SCAN": {"columns": ["strain_percent", "stress_GPa", "energy_meV_per_atom", "volume_change_percent", "strain_along_x_percent", "strain_along_y_percent", "the_Hf–Hf_bond_that_stretches_most_ang"], "rows": ["0.0 | 0.0 | 0.0 | 0.0 | 0.0 | 0.0 | 3.194", "1.0 | 1.56 | 1.1 | 0.5 | -0.3 | -0.3 | 3.216", "2.5 | 3.72 | 6.5 | 1.2 | -0.7 | -0.6 | 3.249", "5.0 | 6.91 | 24.7 | 2.2 | -1.3 | -1.4 | 3.305", "7.5 | 9.48 | 52.4 | 3.2 | -1.8 | -2.2 | 3.362", "10.0 | 11.1 | 86.8 | 3.9 | -2.3 | -3.3 | 3.419", "12.5 | 11.9 | 124.3 | 4.4 | -2.7 | -4.7 | 3.478", "15.0 | 12.7 | 163.6 | 4.9 | -3.0 | -6.0 | 3.538", "17.5 | 13.3 | 204.5 | 5.5 | -3.2 | -7.3 | 3.599", "20.0 | 13.8 | 246.5 | 6.1 | -3.2 | -8.7 | 3.662", "22.5 | 13.9 | 288.7 | 6.6 | -3.3 | -10.0 | 3.724", "25.0 | 13.6 | 329.9 | 7.0 | -3.2 | -11.5 | 3.787", "27.5 | 12.8 | 368.9 | 7.2 | -3.2 | -13.1 | 3.851"]}, "tests_of_stability_r2SCAN": {"columns": ["strain_percent", "lowest_phonon", "stiffness_of_the_softest_long_wave_GPa"], "rows": ["5.0 | 0.84 THz at q = (0.625, -0.25, 0.5) | 40.6", "7.5 | 0.81i THz at q = (0.625, -0.25, 0.5) | 28.9", "12.5 | 1.25i THz at q = (0.625, -0.25, 0.5) | -24.6", "20.0 | 1.40i THz at q = (0.625, -0.25, 0.5) | -63.8"]}, "path_PBEsol_strain_percent_and_stress_GPa": "0.0 0.0; 1.0 1.49; 2.5 3.54; 5.0 6.46; 7.5 8.59; 10.0 9.49; 12.5 10.3; 15.0 11.3; 17.5 12.1; 20.0 12.6; 22.5 12.8; 25.0 12.6; 27.5 12.0", "path_RPBE_strain_percent_and_stress_GPa": "0.0 0.0; 1.0 1.41; 2.5 3.36; 5.0 6.18; 7.5 8.38; 10.0 9.61; 12.5 10.2; 15.0 10.9; 17.5 11.4; 20.0 11.8; 22.5 11.9; 25.0 11.6", "at_the_highest_stress_r2SCAN": {"space_group": "Cmcm (63)", "stresses_xx_yy_zz_yz_xz_xy_GPa_tension_positive": [0.0, 0.0, 13.9, 0.0, 0.0, 0.0], "bonds_in_the_cell_with_their_lengths_unstrained_and_here_ang": ["4 Hf–Hf: 3.19 to 3.72", "2 Hf–Hf: 3.12 to 3.06", "4 Hf–Hf: 3.12 to 3.05", "2 Hf–Hf: 3.19 to 3.09"], "structure": {"cell_ang": [[-1.545, 0.0, 3.389], [3.09, 0.0, 0.0], [0.0, 4.531, 0.0]], "atoms_ang": ["Hf 1.545 1.133 1.029", "Hf 0.000 3.398 2.359"]}}, "run_times": ["r²SCAN relaxation of the crystal, in VASP (2 atoms): 469 s on 16 vCPUs (AMD EPYC).", "r²SCAN relaxations along the path, in VASP, 3 runs (2 atoms): 870 to 1,342 s each on 16 vCPUs (Intel Xeon).", "r²SCAN single point at the peak, and a trial of moments, in VASP (2 atoms): 1,088 s on 16 vCPUs (AMD EPYC).", "r²SCAN phonons and stiffness of the unstrained crystal, in VASP (36 atoms): 7,077 s on 32 vCPUs (AMD EPYC).", "r²SCAN phonons and stiffness of the strained crystal, in VASP, 4 runs (32 atoms): 3,896 to 10,143 s each on 32 vCPUs (AMD EPYC, Intel Xeon).", "PBEsol relaxation of the crystal, in VASP (2 atoms): 74 s on 16 vCPUs (AMD EPYC).", "PBEsol relaxations along the path, in VASP, 2 runs (2 atoms): 303 to 1,280 s each on 16 vCPUs (AMD EPYC).", "RPBE relaxation of the crystal, in VASP (2 atoms): 74 s on 16 vCPUs (AMD EPYC).", "RPBE relaxations along the path, in VASP (2 atoms): 1,296 s on 16 vCPUs (AMD EPYC)."]}